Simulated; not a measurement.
{"formula": "Fr2MgZn3F12", "space_group": "R-3m", "property": "magnetic ground state among collinear orders", "method": {"name": "r²SCAN", "program": "dft", "known_error": "On oxides and halides that come out as metals without a U in our tests, it told rightly whether a magnet has a net moment or is an antiferromagnet in 25 of 44, and gave moments to 32 of 38 that have no magnetic order."}, "notes": ["The moments are spins alone, and a site's is that within a sphere whose radius is about 0.4 of its atom's shortest bond.", "A label such as F1 counts that element's sites, in the structure's order.", "The values with spin–orbit coupling rest on a further run, with no atom moved and the spins started along c. All the others leave it out.", "Nearly all the compounds of Fr from which the hull is built are copies of like elements' compounds, so a missing competing phase is likelier than usual.", "Without a U, r²SCAN can turn an insulating oxide or halide with moments into a metal.", "r²SCAN can give a metal moments that are too large, or that the real one lacks, and can choose the wrong order."], "caution": "Some of these results are doubtful; see the notes after them.", "values": {"magnetic_order": "ferromagnetic", "kind_of_order_is_decided_in_this_method": true, "net_moment_μB_per_formula_unit": 2.0, "magnetisation_T": 0.084, "site_moments_μB": {"Zn": 0.23, "F1": 0.12, "F2": 0.1}, "spin_polarisation_at_fermi_level_percent": -100, "whole_band_gap_of_the_insulating_spin_eV": 6.51, "with_spin_orbit": {"sizes_of_spin_moments_μB": {"Zn": 0.23}, "net_spin_moment_μB_per_formula_unit": 1.99}, "without_it_on_the_same_k_points": {"sizes_of_spin_moments_μB": {"Zn": 0.23}, "net_spin_moment_μB_per_formula_unit": 2.0}, "list_of_orders": [{"order": "parallel spins", "energy_meV_per_magnetic_atom": 0}, {"order": "spins opposed in none of the Zn–Zn pairs at 3.68 Å and all at 6.25 Å", "energy_meV_per_magnetic_atom": 7.3}, {"order": "spins opposed in 1/3 of the Zn–Zn pairs at 3.68 Å and 1/6 at 6.25 Å", "energy_meV_per_magnetic_atom": 26}, {"order": "spins opposed in 1/3 of the Zn–Zn pairs at 3.68 Å and 1/3 at 6.25 Å", "energy_meV_per_magnetic_atom": 29}]}, "structure": {"cell": {"a": 7.369, "c": 17.628}, "sites": [["Fr", "6c", 0, 0, 0.3742], ["Mg", "3a", 0, 0, 0], ["Zn", "9d", 0.5, 0, 0.5], ["F", "18h", 0.1277, 0.8723, 0.1881], ["F", "18h", 0.1299, 0.8701, 0.9387]], "relaxed_in": "r²SCAN", "starting_structure": "a guess, made by putting other elements into another crystal's structure, with its cell estimated from like compounds, by learned potentials and a fit to DFT's volumes"}, "ground_state": {"method": "r²SCAN", "program": "dft", "energy_above_hull_meV_per_atom": 0}, "notes_on_the_results": {"notes": ["By their coarse meshes of k-points, the list's energies can be several meV off.", "The polarisation is averaged over about 0.1 eV, and is negative since it favours the minority spin.", "This is the lowest state found from eight collinear starts. The list's distances and energies, per Zn, are from rougher runs with fewer k-points, on the structure relaxed from parallel spins. With the full k-points, and relaxed only where that promised a gain, the best other state lies 8.7 meV per Zn higher. The list leaves out further states, from +43 up.", "The ground state's Fermi level lies about 0.5 eV below a gap of about 5.8 eV, with 2 holes between them for every 18 atoms. It is a half-metal, with its gap in the majority spin."]}}